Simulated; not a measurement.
{"material": "I-4 ZnGa₂Te₄(100) on P4/nmm BaHCl(001)", "family": "junctions of semiconductors and insulators", "design": {"substrate": "BaHCl", "film": "ZnGa2Te4", "fit": 1}, "method": "One abrupt interface between two stoichiometric slabs in vacuum, at 0 K, with the film strained to the substrate. Indices are on the axes of each space group's standard setting. Each crystal was relaxed beforehand in r²SCAN+rVV10 in VASP. The learned potential PET-MAD ranked its faces and endings, and with D3 chose the arrangement, and but for magnetic metals and some other magnets set the film's thinning and inner displacements and each slab's far face, which DFT holds as they are. r²SCAN+rVV10 in our DFT code (PAW, 480 eV, dipole correction) relaxed up to 6 Å on each side of the interface, and the same atoms of each slab alone, for up to three pairs of endings. The values are those of the pair with the highest work of separation less the cost of its two cuts, which is the potential's less what the bare slabs gain in DFT. Band edges are those of the unstrained bulk crystals in HSE06, plus any spin–orbit shift from r²SCAN in VASP, lined up by the atoms' potentials in each slab's middle, and followed to the interface along any field there.", "check_against_measurements": {"summary": "The valence offsets were compared with published measurements on 103 pairs, whatever face was measured, and the conduction offsets on 40, many of them derived from measured gaps. They were 0.91 and 0.93 eV off (root mean square). Half of the valence offsets were within 0.38 eV, but 19 missed by over 1 eV, and the worst by 3.9 eV. Sorted afterwards, those with a face that is said to be made neutral by a partly filled plane, or with a warning of a field, did no better than predicting no change, and those with a gap of over 6 eV were about 1.2 eV off. The work and the dipole are unchecked. About a fifth of the library was added after this comparison: most of its magnets, ordered alloys and semimetals, every crystal of over 24 atoms, and those with Pr, Nd or a noble gas.", "properties": {"valence offset": {"bar": "missed, with a mean error in a change of 0.92 eV, against a bar of 0.35 and 1.76 for predicting no change", "least_change_taken_as_resolved": "0.95 eV"}, "conduction offset": {"bar": "missed, with a mean error in a change of 0.70 eV, against a bar of 0.35 and 1.42 for predicting no change", "least_change_taken_as_resolved": "0.95 eV"}}}, "known_limit": "Our DFT code often warns that a k-mesh, which is shifted off Γ, lacks the crystal's symmetry. For 107 bulk crystals with that warning, the HSE06 gaps were within 0.1 eV of VASP's. Its effect on the slabs is untested.", "warnings": ["Nothing tests how far the two crystals would react in time, or whether this interface could be grown. Other faces, endings or oxygen contents can give very different values."], "caution": "Some of these results are doubtful; see the notes after them.", "substrate": {"formula": "BaHCl", "space_group": "P4/nmm", "lattice_lengths_A": [4.369, 4.369, 7.188], "face": "(001)", "cells_in_the_ending": 1, "outer_planes_before_relaxing": "Cl, Ba at 1.0 Å, H₂ at 2.5 Å", "on_the_relaxed_bare_face": "each element's outermost atom lies at a depth of 0.0 Å for Cl, 1.0 Å for Ba and 2.5 Å for H", "hse06_gap_eV": 4.43, "r2scan_rvv10_gap_without_spin_orbit_coupling_eV": 3.65, "spin_orbit_coupling_included": true, "bare_ionisation_energy_eV": 6.4, "bare_electron_affinity_eV": 1.97}, "film": {"formula": "ZnGa2Te4", "space_group": "I-4", "lattice_lengths_A": [5.977, 5.977, 11.822], "face": "(100)", "cells_in_the_ending": 1, "outer_planes_before_relaxing": "Te₂, ZnGa₂ at 1.6 Å, Te₄ at 3.1 Å (the cut goes through a plane of Te₄, and leaves it partly filled, with Te₂)", "on_the_relaxed_bare_face": "each element's outermost atom lies at a depth of 0.0 Å for Te, 1.5 Å for Ga and 2.0 Å for Zn", "note": "The lattice lengths are the unstrained crystal's, and the bare levels the strained film's.", "hse06_gap_eV": 1.54, "r2scan_rvv10_gap_without_spin_orbit_coupling_eV": 1.39, "spin_orbit_coupling_included": true, "bare_ionisation_energy_eV": 5.71, "bare_electron_affinity_eV": 4.17}, "fit": "1 cell of ZnGa₂Te₄(100) on 4 of BaHCl(001), with [010] along [110], in 76.4 Å² and 128 atoms; the film is strained by +4.5% and +3.4% in the plane and −3.7% along its normal", "values": {"valence_offset_eV": 0.58, "conduction_offset_eV": -2.31, "work_of_separation_J_per_m2": 0.17, "shortest_distance_across_A": 3.38, "interface_dipole_eV": -0.11, "alignment": "straddling (type I), with the lower conduction edge in ZnGa₂Te₄ and the higher valence edge in ZnGa₂Te₄"}, "standard_errors": {}, "definitions": {"valence_offset_eV": "The film's valence edge less the substrate's.", "conduction_offset_eV": "The film's conduction edge less the substrate's.", "work_of_separation_J_per_m2": "The energy to part the interface into two relaxed slabs, with the film still strained.", "shortest_distance_across_A": "The shortest distance between an atom of the substrate and one of the film.", "interface_dipole_eV": "How far joining raises the film's levels against the substrate's, from where a common vacuum level puts them."}, "search": ["the learned potential PET-MAD, with D3's dispersion, relaxed 32 placings, and has a work of separation of 0.29 J/m² for this one", "BaHCl ends, before relaxing and in one cell of its face, in Cl, Ba at 1.0 Å, H₂ at 2.5 Å", "ZnGa₂Te₄ ends, before relaxing and in one cell of its face, in Te₂, ZnGa₂ at 1.6 Å, Te₄ at 3.1 Å (the cut goes through a plane of Te₄, and leaves it partly filled, with Te₂)"], "other_endings": [], "bonding": "shortest distance across 3.38 Å (Te–Cl, the film's atom first); contacts within 1.17 times their covalent radii and 0.7 Å of both atoms' shortest: Te–Ba 2.6 per nm² at 4.01–4.07 Å", "structure": {"cell_A": [[4.369, 4.369, 0.0], [-8.738, 8.738, 0.0], [0.0, 0.0, 60.48]], "symbols": "Cl Ba H H Ba Cl Cl Ba H H Ba Cl Cl Ba H H Ba Cl Cl Ba H H Ba Cl Cl Ba H H Ba Cl Cl Ba H H Ba Cl Cl Ba H H Ba Cl Cl Ba H H Ba Cl Cl Ba H H Ba Cl Cl Ba H H Ba Cl Cl Ba H H Ba Cl Cl Ba H H Ba Cl Te Te Zn Ga Ga Te Te Te Te Zn Ga Ga Te Te Te Te Zn Ga Ga Te Te Te Te Zn Ga Ga Te Te Te Te Zn Ga Ga Te Te Te Te Zn Ga Ga Te Te Te Te Zn Ga Ga Te Te Te Te Zn Ga Ga Te Te", "substrate_atoms": 72, "positions_from_the_learned_potential_A": [[-2.18, 4.37, 7.72], [-4.37, 6.55, 8.76], [-0.0, 8.73, 10.25], [-2.19, 6.55, 10.25], [-2.19, 4.37, 11.74], [-4.37, 6.55, 12.73], [-2.18, 4.37, 14.93], [-4.37, 6.55, 15.93], [-4.37, 4.37, 17.43], [-2.18, 6.55, 17.43], [-2.18, 4.37, 18.92], [-4.37, 6.55, 19.92], [-2.18, 4.37, 22.12], [-4.37, 6.55, 23.13], [-4.36, 4.42, 24.58], [-2.21, 6.56, 24.6], [-2.15, 4.43, 26.17], [-4.37, 6.56, 27.19], [-2.18, 8.74, 7.72], [-4.37, 10.92, 8.76], [-4.37, 8.73, 10.25], [-2.19, 10.92, 10.25], [-2.19, 8.74, 11.74], [-4.37, 10.92, 12.73], [-2.18, 8.74, 14.93], [-4.37, 10.92, 15.93], [-4.37, 8.74, 17.43], [-6.55, 6.55, 17.43], [-2.18, 8.74, 18.92], [-4.37, 10.92, 19.92], [-2.18, 8.74, 22.12], [-4.39, 10.92, 23.17], [-4.38, 8.69, 24.58], [-2.17, 10.91, 24.59], [-2.19, 8.75, 26.07], [-4.38, 10.76, 26.97], [-6.55, 8.74, 7.72], [0.0, 2.18, 8.76], [-4.37, 13.1, 10.25], [2.18, 2.18, 10.25], [-6.56, 8.74, 11.74], [0.0, 2.18, 12.73], [-6.55, 8.74, 14.93], [0.0, 2.18, 15.93], [0.0, 0.0, 17.43], [2.18, 2.18, 17.43], [-6.55, 8.74, 18.92], [0.0, 2.18, 19.92], [-6.55, 8.74, 22.12], [-0.0, 2.18, 23.24], [-4.37, 13.05, 24.61], [-6.53, 10.9, 24.61], [-6.56, 8.68, 26.14], [0.0, 2.15, 26.69], [2.19, 4.37, 7.72], [0.0, 6.55, 8.76], [-0.0, 4.37, 10.25], [2.18, 6.55, 10.25], [2.18, 4.37, 11.74], [0.0, 6.55, 12.73], [2.18, 4.37, 14.93], [0.0, 6.55, 15.93], [0.0, 4.37, 17.43], [-2.18, 2.18, 17.43], [2.18, 4.37, 18.92], [0.0, 6.55, 19.92], [2.18, 4.37, 22.12], [0.02, 6.56, 23.19], [0.01, 4.41, 24.63], [2.16, 6.56, 24.62], [2.18, 4.36, 26.22], [0.0, 6.74, 26.89], [-4.18, 8.83, 52.76], [-4.27, 4.41, 52.66], [-5.74, 8.7, 50.78], [-2.67, 4.54, 50.72], [-2.12, 8.83, 51.28], [-1.99, 2.18, 49.83], [-6.41, 11.07, 49.81], [-2.09, 6.73, 49.51], [-6.34, 6.51, 49.52], [0.21, 6.59, 48.22], [-4.25, 11.02, 48.23], [0.17, 2.25, 48.23], [-4.21, 8.72, 46.89], [-4.22, 4.54, 46.88], [0.04, 0.07, 46.7], [0.23, 4.43, 46.69], [-6.39, 8.8, 45.35], [-2.05, 4.45, 45.35], [-2.04, 8.81, 45.35], [-2.02, 2.17, 44.02], [2.33, 2.36, 44.0], [-2.14, 6.62, 43.82], [-6.33, 6.62, 43.81], [0.16, 6.62, 42.48], [-4.24, 11.01, 42.47], [0.14, 2.25, 42.47], [-4.21, 8.72, 41.14], [-4.22, 4.54, 41.12], [0.04, 0.07, 40.94], [0.23, 4.43, 40.93], [-6.39, 8.8, 39.6], [-2.05, 4.45, 39.59], [-2.04, 8.81, 39.59], [-2.02, 2.17, 38.26], [2.33, 2.36, 38.24], [-2.14, 6.62, 38.06], [-6.33, 6.62, 38.06], [0.16, 6.62, 36.72], [-4.24, 11.01, 36.71], [0.14, 2.25, 36.71], [-4.21, 8.72, 35.38], [-4.22, 4.54, 35.36], [0.04, 0.07, 35.18], [0.23, 4.43, 35.18], [-6.37, 8.71, 33.88], [-2.07, 4.49, 33.86], [-2.04, 8.78, 33.85], [-1.94, 2.2, 32.56], [2.24, 2.3, 32.58], [-2.16, 6.63, 32.25], [-6.31, 6.56, 32.23], [0.22, 6.06, 31.32], [-4.31, 11.54, 31.38], [0.14, 2.32, 30.86], [-8.58, 8.85, 29.46], [0.08, 4.41, 29.39]], "relaxed_positions_A": [[-2.18, 4.37, 7.72], [-4.37, 6.55, 8.76], [-0.0, 8.73, 10.25], [-2.19, 6.55, 10.25], [-2.19, 4.37, 11.74], [-4.37, 6.55, 12.73], [-2.18, 4.37, 14.93], [-4.37, 6.55, 15.93], [-4.37, 4.37, 17.43], [-2.18, 6.55, 17.43], [-2.18, 4.37, 18.92], [-4.37, 6.55, 19.92], [-2.18, 4.37, 22.12], [-4.37, 6.55, 23.08], [-4.36, 4.4, 24.58], [-2.2, 6.56, 24.58], [-2.19, 4.41, 26.08], [-4.37, 6.56, 27.15], [-2.18, 8.74, 7.72], [-4.37, 10.92, 8.76], [-4.37, 8.73, 10.25], [-2.19, 10.92, 10.25], [-2.19, 8.74, 11.74], [-4.37, 10.92, 12.73], [-2.18, 8.74, 14.93], [-4.37, 10.92, 15.93], [-4.37, 8.74, 17.43], [-6.55, 6.55, 17.43], [-2.18, 8.74, 18.92], [-4.37, 10.92, 19.92], [-2.18, 8.74, 22.12], [-4.38, 10.91, 23.09], [-4.38, 8.72, 24.58], [-2.18, 10.91, 24.58], [-2.19, 8.75, 26.04], [-4.38, 10.81, 27.08], [-6.55, 8.74, 7.72], [0.0, 2.18, 8.76], [-4.37, 13.1, 10.25], [2.18, 2.18, 10.25], [-6.56, 8.74, 11.74], [0.0, 2.18, 12.73], [-6.55, 8.74, 14.93], [0.0, 2.18, 15.93], [0.0, 0.0, 17.43], [2.18, 2.18, 17.43], [-6.55, 8.74, 18.92], [0.0, 2.18, 19.92], [-6.55, 8.74, 22.12], [-0.0, 2.18, 23.14], [-4.38, 13.06, 24.6], [-6.53, 10.91, 24.59], [-6.54, 8.69, 26.06], [-0.0, 2.15, 26.85], [2.19, 4.37, 7.72], [0.0, 6.55, 8.76], [-0.0, 4.37, 10.25], [2.18, 6.55, 10.25], [2.18, 4.37, 11.74], [0.0, 6.55, 12.73], [2.18, 4.37, 14.93], [0.0, 6.55, 15.93], [0.0, 4.37, 17.43], [-2.18, 2.18, 17.43], [2.18, 4.37, 18.92], [0.0, 6.55, 19.92], [2.18, 4.37, 22.12], [0.01, 6.56, 23.11], [0.01, 4.4, 24.6], [2.17, 6.56, 24.6], [2.18, 4.36, 26.09], [-0.0, 6.7, 27.01], [-4.17, 8.83, 52.88], [-4.27, 4.42, 52.79], [-5.73, 8.7, 50.9], [-2.67, 4.55, 50.84], [-2.11, 8.83, 51.4], [-1.98, 2.19, 49.95], [-6.4, 11.07, 49.93], [-2.09, 6.74, 49.63], [-6.33, 6.51, 49.64], [0.22, 6.6, 48.34], [-4.24, 11.03, 48.35], [0.18, 2.26, 48.35], [-4.2, 8.73, 47.02], [-4.22, 4.55, 47.0], [0.05, 0.07, 46.82], [0.23, 4.44, 46.81], [-6.39, 8.81, 45.48], [-2.05, 4.46, 45.47], [-2.03, 8.81, 45.47], [-2.02, 2.17, 44.14], [2.34, 2.37, 44.12], [-2.14, 6.63, 43.94], [-6.32, 6.62, 43.93], [0.17, 6.62, 42.6], [-4.23, 11.01, 42.59], [0.15, 2.26, 42.59], [-4.2, 8.73, 41.26], [-4.22, 4.55, 41.24], [0.05, 0.07, 41.06], [0.23, 4.44, 41.06], [-6.39, 8.81, 39.72], [-2.05, 4.46, 39.71], [-2.03, 8.81, 39.71], [-2.02, 2.17, 38.38], [2.34, 2.37, 38.36], [-2.14, 6.63, 38.18], [-6.32, 6.62, 38.18], [0.17, 6.62, 36.84], [-4.23, 11.01, 36.84], [0.15, 2.26, 36.83], [-4.2, 8.73, 35.5], [-4.22, 4.55, 35.49], [0.05, 0.07, 35.31], [0.23, 4.44, 35.3], [-6.36, 8.71, 33.97], [-2.07, 4.5, 33.95], [-2.03, 8.79, 33.96], [-1.92, 2.21, 32.7], [2.24, 2.28, 32.7], [-2.12, 6.65, 32.38], [-6.33, 6.55, 32.34], [0.28, 6.02, 31.43], [-4.33, 11.6, 31.48], [0.14, 2.33, 30.96], [-8.59, 8.88, 29.57], [0.08, 4.41, 29.5]], "largest_force_eV_per_A": 0.053}, "notes_on_the_results": {"warnings": ["ZnGa₂Te₄'s bare levels, and so the dipole, are those of its partly filled plane, and may be far from a real surface's. So may the line-up, where the crystals hardly bond."]}, "run_times": ["structure search with the learned potential PET-MAD and D3 (128 atoms): 214 s on 16 vCPUs (AMD EPYC).", "r²SCAN+rVV10 potentials and edges of a bulk crystal in our DFT code, 2 runs (6 to 7 atoms): 5 to 7 s each on 16 vCPUs (AMD EPYC).", "HSE06 band edges of a bulk crystal in our DFT code, 2 runs (6 to 7 atoms): 6 to 13 s each on 16 vCPUs (AMD EPYC).", "r²SCAN+rVV10 relaxation of a slab in our DFT code, 3 runs (56 to 128 atoms): 46 to 573 s each on 16 vCPUs (AMD EPYC, Intel Xeon).", "r²SCAN+rVV10 single point of a slab in our DFT code, 3 runs (56 to 128 atoms): 22 to 123 s each on 16 vCPUs (AMD EPYC)."]}